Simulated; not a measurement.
{"property": "binding of a point defect to a dislocation", "host": "Al", "host_structure": "fcc", "dislocation": "1/2⟨110⟩ 60° dislocation", "burgers_vector": "1/2⟨110⟩, 2.84 Å long", "line": "⟨110⟩", "glide_plane": "{111}", "defect": "Os in place of Al", "series": ["Substitutes for Al, and its vacancy, at the 1/2⟨110⟩ 60° dislocation in Al, by defect", "Os in place of Al at the dislocations of Al, by dislocation", "Substitutional Os at the 1/2⟨110⟩ 60° dislocation in fcc elements, by host"], "definition": "The defect's energy in the perfect crystal less that at its best place found at the core, each over the same cell without it, so that a positive value means attraction. The defect is defined by the atoms added and removed, and may take any shape.", "cell": "A periodic cell of 630 atoms, 8.5 Å long along the line, has two straight dislocations of opposite sign. Each lies 24 Å from the nearest other, and the cell was strained to cancel its mean normal stresses across the line, which leaves shear stresses of up to 0.4 GPa. Like dislocations repeat every 43 Å on a glide plane, which makes a split or spread core narrower than a lone one. One dislocation takes the defect.", "method": "Plane-wave PAW DFT in our DFT code, at 0 K, with no vibrations or spin–orbit coupling. Every run has a cutoff of 330 eV (the middle of its fade, and below the program's default for many elements) and Gaussian smearing of 0.25 eV. PBEsol relaxed the structures, at its own lattice. The values in r²SCAN and RPBE are single points on those, scaled to each one's own volume. Each supercell's energy follows our DFT code's search for lower electronic states, magnetic ones included. The reference is a perfect supercell of 243 atoms with the same length along the line. Forces are under 0.02 eV/Å, with the atoms over 11 Å across the line from the defect held, on a 1×1×2 k-mesh that is shifted by a quarter step. Half-shifted meshes of 2×2×7 and 3×3×7 in the two cells, run from the same moments with no new search, change PBEsol's binding by +0.10 eV, which is added to each method's value. They also decide between places within 0.08 eV.", "search": "At the core the learned potential PET-MAD made 39 relaxations, from unlike sites and from random leaps. DFT relaxed 5 structures: the lowest of those and some sites picked for their strain or bonding. The perfect crystal was searched likewise, with 1 in DFT.", "known_errors": "This kind of calculation narrowly missed its check against measurements. r²SCAN gave 9 of 13 bindings within a factor of 1.5 (median error 18%), while H in Al, N in Fe, O in Ta and Ag in Al were 36 to 70% too weak. Differences between like cases had 13 of 16 signs right, but a median error of 53%, where 50% was allowed. That covers only the hosts Al, Fe, Ni, Cu, Ag, Ta and W. In a test with embedded-atom potentials, this cell bound a vacancy 15% more strongly in Al and 26% more strongly in Cu than a cell over twice as wide. In 5 DFT repeats, a line at least half as long again changed the binding by 0.015 eV (3%) on average. In 11 random cases, a search twice as wide and from another seed changed none by over 0.03 eV (3%). On nine bindings in Al, Cu, Mo and W, eight of them in smaller cells, r²SCAN in VASP differed by 0.012 eV (2%) on average, and by at most 0.035 eV (9%). On 27 in Al, Nb and Ta it differed by 0.029 eV (4%) on average, and most for Fe, whose moments differed too: by 0.12 eV (14%) in Ta, and by 0.23 eV in Nb, where our DFT code found no binding. In 58 tests of r²SCAN, PBEsol and RPBE on small cells, these settings gave forces within 0.5% of those at 600 eV with the default cores.", "binding_energy_eV": {"PBEsol": 0.26, "r²SCAN": 0.23, "RPBE": 0.27}, "agreement": "All find attraction. They span 0.04 eV, or 16% of their mean size.", "by_place": {"about": "PBEsol's binding at each unlike place that it relaxed, on the relaxations' mesh, plus the finer meshes' change of the best place's binding. So the other rows can be 0.1 eV off.", "columns": ["x from the core's middle (Å)", "y", "the clean site's volume (% over the crystal's)", "nearest atoms", "binding (eV)"], "rows": [[-2.6, -1.1, -2.3, "11 Al at 2.62–2.78 Å", 0.26], [-0.2, -1.2, -1.8, "11 Al at 2.61–2.79 Å", 0.19], [-1.9, -3.4, -2.6, "12 Al at 2.68–2.84 Å", 0.05], [6.2, -12.6, -0.1, "12 Al at 2.73–2.77 Å", 0.04, "between the dislocations"], [-3.0, 1.5, 8.2, "12 Al at 2.64–2.98 Å", -0.35]]}, "structures_in_PBEsol": {"about": "Of the main states. Atoms are given in Å from the guest, with z along the line, and at the core y normal to {111}. The crystal's nearest neighbours are 2.84 Å apart. A Löwdin charge depends on its basis, and suits only a comparison of the two places.", "clean_core": {"atoms_unlike_the_crystal's_by_common_neighbour_analysis_in_2.84_ang_of_line": {"hcp": 4, "other": 4}}, "at_the_core": {"ang_from_the_core's_middle": 2.9, "side": "the extra half-plane's (compressed)", "clean_site's_Voronoi_volume_percent_over_the_crystal's": -2.3, "nearest_atoms": "11 Al at 2.62–2.78 Å", "ang_off_its_site": 0.12, "host_atoms_that_moved_over_0.3_bonds": 0, "Lowdin_charge_e": 0.13, "moment_added_to_the_cell_muB": 0.0, "atoms": ["Os 0.00 0.00 0.00", "Al 2.25 0.17 1.34", "Al -2.25 0.29 -1.32", "Al 2.24 0.18 -1.36", "Al -1.61 -2.10 -0.03", "Al -2.24 0.27 1.41", "Al 0.75 -2.20 1.31", "Al 0.03 2.35 -1.28", "Al 0.75 -2.20 -1.44", "Al 0.03 2.34 1.44", "Al -0.02 0.04 -2.76", "Al -0.01 0.01 2.78", "Al -2.73 2.66 0.13", "Al 3.16 -2.27 -0.13", "Al 2.97 2.54 0.15", "Al -1.66 -2.21 2.83", "Al -1.65 -2.20 -2.89"]}, "in_the_perfect_crystal": {"nearest_atoms": "12 Al at 2.75–2.76 Å", "ang_off_its_site": 0.0, "host_atoms_that_moved_over_0.3_bonds": 0, "Lowdin_charge_e": 0.17, "moment_added_to_the_cell_muB": 0.0, "atoms": ["Os 0.00 0.00 0.00", "Al -2.38 0.00 1.38", "Al 2.38 0.00 -1.38", "Al -0.79 2.24 -1.38", "Al 0.79 -2.24 1.38", "Al -0.79 2.25 1.39", "Al 0.79 -2.25 -1.39", "Al -1.59 -2.25 0.00", "Al 1.59 2.25 0.00", "Al -2.38 0.00 -1.38", "Al 2.38 0.00 1.38", "Al 0.00 0.00 2.76", "Al 0.00 0.00 -2.76", "Al 1.66 2.34 -2.86", "Al -1.66 -2.34 2.86", "Al -1.66 -2.34 -2.86", "Al 1.66 2.34 2.86", "Al -3.31 2.33 0.00", "Al 3.31 -2.33 0.00"]}}, "run_times": ["PBEsol relaxation of the host alone in the dipole's cell, with a search for lower electronic states, in our DFT code (630 atoms): 513 s on 32 vCPUs (AMD EPYC).", "a search of a defect's sites and shapes, with the learned potential PET-MAD, 2 runs (243 to 630 atoms): 193 to 196 s each on 16 vCPUs (AMD EPYC).", "PBEsol relaxation of the defect in the dipole's cell, with a search for lower electronic states, in our DFT code, 5 runs (630 atoms): 37 to 41 s each on one H100.", "PBEsol single point of the host alone in the dipole's cell, on a finer mesh, in our DFT code (630 atoms): 22 s on one H100.", "PBEsol single point of the defect in the dipole's cell, on a finer mesh, in our DFT code, 2 runs (630 atoms): 26 s each on one H100.", "r²SCAN single point of the defect in the dipole's cell, with a search for lower electronic states, in our DFT code (630 atoms): 45 s on one H100.", "r²SCAN single point of the host alone in the dipole's cell, with a search for lower electronic states, in our DFT code (630 atoms): 591 s on 32 vCPUs (AMD EPYC).", "RPBE single point of the defect in the dipole's cell, with a search for lower electronic states, in our DFT code (630 atoms): 31 s on one H100.", "RPBE single point of the host alone in the dipole's cell, with a search for lower electronic states, in our DFT code (630 atoms): 409 s on 32 vCPUs (AMD EPYC).", "PBEsol relaxation of the host alone in the perfect supercell, with a search for lower electronic states, in our DFT code (243 atoms): 136 s on 8 vCPUs (AMD EPYC).", "PBEsol relaxation of the defect in the perfect supercell, with a search for lower electronic states, in our DFT code (243 atoms): 13 s on one H100.", "PBEsol single point of the host alone in the perfect supercell, on a finer mesh, in our DFT code (243 atoms): 67 s on 32 vCPUs (AMD EPYC).", "PBEsol single point of the defect in the perfect supercell, on a finer mesh, in our DFT code (243 atoms): 12 s on one H100.", "r²SCAN single point of the defect in the perfect supercell, with a search for lower electronic states, in our DFT code (243 atoms): 13 s on one H100.", "r²SCAN single point of the host alone in the perfect supercell, with a search for lower electronic states, in our DFT code (243 atoms): 176 s on 8 vCPUs (AMD EPYC).", "RPBE single point of the defect in the perfect supercell, with a search for lower electronic states, in our DFT code (243 atoms): 10 s on one H100.", "RPBE single point of the host alone in the perfect supercell, with a search for lower electronic states, in our DFT code (243 atoms): 156 s on 8 vCPUs (AMD EPYC)."]}